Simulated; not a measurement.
{"formula": "Ba6Zn6HfS14", "space_group": "I4/mcm", "property": "Bader charges", "method": {"name": "r²SCAN, with Bader's analysis of the density", "program": "our DFT code", "known_error": "In our tests on over 100 crystals, our DFT code's and VASP's mean charges of an element differed by 0.01 e in the median, and by about 0.3 e at most, in perchlorates, where our DFT code's match a calculation with all the electrons."}, "notes": ["Sites are numbered by element in the order of the structure's list, and are given only where an element's atoms differ by 0.05 e or more.", "A Bader charge is not an oxidation state: in a salt it's usually smaller, and in an alloy it also counts how the atoms share the space.", "Our own script averages the atoms' charges, and gives any maximum of the density on a bond between two like atoms of a non-metal or metalloid to those atoms.", "The values leave out spin–orbit coupling.", "The remaining notes are on the crystal's structure and ground state.", "The gap in r²SCAN is typically 20 to 30% too narrow, by our tests.", "With spin–orbit coupling a gap in r²SCAN is usually too narrow, so it needn't be nearer the real one than the gap without."], "caution": "The crystal's structure or ground state is in some doubt; see the notes after the results.", "structure": {"cell": {"a": 16.4, "c": 9.85}, "sites": [["Ba", "8h", 0.2295, 0.7295, 0], ["Ba", "16j", 0.1975, 0, 0.25], ["Zn", "8h", 0.3827, 0.8827, 0], ["Zn", "16l", 0.0889, 0.5889, 0.1499], ["Hf", "4c", 0, 0, 0], ["S", "4a", 0, 0, 0.25], ["S", "4b", 0, 0.5, 0.25], ["S", "16k", 0.0155, 0.6721, 0], ["S", "16k", 0.1112, 0.1117, 0], ["S", "16l", 0.1678, 0.6678, 0.2916]], "relaxed_in": "r²SCAN", "starting_structure": "a guess, made by putting other elements into another crystal's structure, and relaxing or resizing it with learned potentials"}, "values": {"mean_charges_e": {"Ba": 1.53, "Zn": 0.93, "Hf": 2.25, "S": -1.21}, "charges_of_unlike_sites_e": {"S1": -1.31, "S2": -0.99, "S3": -1.11, "S4": -1.36, "S5": -1.19}, "mean_basin_volumes_Å3": {"Ba": 27.0, "Zn": 12.4, "Hf": 12.1, "S": 29.6}}, "ground_state": {"method": "r²SCAN", "program": "our DFT code", "energy_above_hull_meV_per_atom": 3, "magnetic_order": "none"}, "notes_on_the_results": {"notes": ["The remaining notes are on the crystal's structure and ground state.", "The ground state's band edges weren't searched for again with spin–orbit coupling, so its gap with that may be too wide."]}, "run_times": {"this_property": ["Our DFT code, r²SCAN single point with Bader charges (54 atoms, 45 k-points): 38 s on 16 vCPUs (AMD EPYC)."]}}